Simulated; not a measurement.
{"material": "Pm-3m PbTiO₃(100) on R-3m SmSI(0001)", "family": "junctions of semiconductors and insulators", "design": {"substrate": "SmSI", "film": "PbTiO3 Pm-3m", "fit": 1}, "method": "One abrupt interface between two stoichiometric slabs in vacuum, at 0 K, with the film strained to the substrate. Indices are on the axes of each space group's standard setting. Each crystal was relaxed beforehand in r²SCAN+rVV10 in VASP. The learned potential PET-MAD ranked its faces and endings, and with D3 chose the arrangement, and but for magnetic metals and some other magnets set the film's thinning and inner displacements and each slab's far face, which DFT holds as they are. r²SCAN+rVV10 in our DFT code (PAW, 480 eV, dipole correction) relaxed up to 6 Å on each side of the interface, and the same atoms of each slab alone, for up to three pairs of endings. The values are those of the pair with the highest work of separation less the cost of its two cuts, which is the potential's less what the bare slabs gain in DFT. Band edges are those of the unstrained bulk crystals in HSE06, plus any spin–orbit shift from r²SCAN in VASP, lined up by the atoms' potentials in each slab's middle, and followed to the interface along any field there.", "check_against_measurements": {"summary": "The valence offsets were compared with published measurements on 103 pairs, whatever face was measured, and the conduction offsets on 40, many of them derived from measured gaps. They were 0.91 and 0.93 eV off (root mean square). Half of the valence offsets were within 0.38 eV, but 19 missed by over 1 eV, and the worst by 3.9 eV. Sorted afterwards, those with a face that is said to be made neutral by a partly filled plane, or with a warning of a field, did no better than predicting no change, and those with a gap of over 6 eV were about 1.2 eV off. The work and the dipole are unchecked. About a fifth of the library was added after this comparison: most of its magnets, ordered alloys and semimetals, every crystal of over 24 atoms, and those with Pr, Nd or a noble gas.", "properties": {"valence offset": {"bar": "missed, with a mean error in a change of 0.92 eV, against a bar of 0.35 and 1.76 for predicting no change", "least_change_taken_as_resolved": "0.95 eV"}, "conduction offset": {"bar": "missed, with a mean error in a change of 0.70 eV, against a bar of 0.35 and 1.42 for predicting no change", "least_change_taken_as_resolved": "0.95 eV"}}}, "known_limit": "Where our DFT code holds a lanthanide's 4f shell in the core, it uses pslibrary's PAW files with an added f projector. That projector was set by agreement with VASP, so a repeat in VASP isn't wholly independent.", "warnings": ["The 4f electrons of Sm are held in the core, as for a trivalent atom, by pslibrary's PAW files with an added f projector that was set by agreement with VASP.", "Nothing tests how far the two crystals would react in time, or whether this interface could be grown. Other faces, endings or oxygen contents can give very different values."], "substrate": {"formula": "SmSI", "space_group": "R-3m", "lattice_lengths_A": [4.557, 4.557, 32.732], "face": "(0001)", "cells_in_the_ending": 1, "outer_planes_before_relaxing": "I, Sm at 2.0 Å, S at 2.8 Å", "on_the_relaxed_bare_face": "each element's outermost atom lies at a depth of 0.0 Å for I, 2.0 Å for Sm and 2.8 Å for S", "hse06_gap_eV": 3.18, "r2scan_rvv10_gap_without_spin_orbit_coupling_eV": 2.68, "spin_orbit_coupling_included": true, "bare_ionisation_energy_eV": 6.58, "bare_electron_affinity_eV": 3.41}, "film": {"formula": "PbTiO3", "space_group": "Pm-3m", "lattice_lengths_A": [3.93, 3.93, 3.93], "face": "(100)", "cells_in_the_ending": 1, "outer_planes_before_relaxing": "PbO, TiO₂ at 2.0 Å", "on_the_relaxed_bare_face": "each element's outermost atom lies at a depth of 0.0 Å for Pb, 0.1 Å for O and 1.9 Å for Ti", "note": "The lattice lengths are the unstrained crystal's, and the bare levels the strained film's.", "hse06_gap_eV": 2.71, "r2scan_rvv10_gap_without_spin_orbit_coupling_eV": 1.91, "spin_orbit_coupling_included": true, "bare_ionisation_energy_eV": 5.24, "bare_electron_affinity_eV": 2.53}, "fit": "6 cells of PbTiO₃(100) on 5 of SmSI(0001), with [001] along [10-10], in 89.9 Å² and 210 atoms; the film is strained by +0.4% and −3.4% in the plane and +1.5% along its normal", "values": {"valence_offset_eV": 1.2, "conduction_offset_eV": 0.73, "work_of_separation_J_per_m2": 0.25, "shortest_distance_across_A": 3.38, "interface_dipole_eV": -0.15, "alignment": "staggered (type II), with the lower conduction edge in SmSI and the higher valence edge in PbTiO₃"}, "standard_errors": {"work_of_separation_J_per_m2": 0.01, "valence_offset_eV": 0.27, "conduction_offset_eV": 0.27, "interface_dipole_eV": 0.33, "shortest_distance_across_A": 0.09}, "definitions": {"valence_offset_eV": "The film's valence edge less the substrate's.", "conduction_offset_eV": "The film's conduction edge less the substrate's.", "work_of_separation_J_per_m2": "The energy to part the interface into two relaxed slabs, with the film still strained.", "shortest_distance_across_A": "The shortest distance between an atom of the substrate and one of the film.", "interface_dipole_eV": "How far joining raises the film's levels against the substrate's, from where a common vacuum level puts them.", "standard_errors": "Rough allowances for tied endings, a field in a slab, charge in r²SCAN's bands or a semimetal's gap on the k-mesh. They aren't statistical, and leave out the method's own error."}, "search": ["the learned potential PET-MAD, with D3's dispersion, relaxed 32 placings of 2 pairs of endings, and has a work of separation of 0.37 J/m² for this one", "SmSI ends, before relaxing and in one cell of its face, in I, Sm at 2.0 Å, S at 2.8 Å", "PbTiO₃ ends, before relaxing and in one cell of its face, in PbO, TiO₂ at 2.0 Å", "the potential has no spin, and was given Y in place of Sm"], "other_endings": ["in the same DFT with PbTiO₃ ending in TiO₂, PbO at 2.0 Å, which ranks 0.02 J/m² behind: valence offset +0.66 eV, conduction offset +0.19 eV, dipole +0.52 eV and work of separation 0.27 J/m², with a bare ionisation energy of 6.45 eV for PbTiO₃ and O–I nearest across (its joined cell's furthest atom, of O, moved 0.23 Å)", "another pair of endings ties with the first, in this ranking or in the potential's alone, so its values could have come first"], "bonding": "shortest distance across 3.38 Å (O–I, the film's atom first); contacts within 1.17 times their covalent radii and 0.7 Å of both atoms' shortest: none", "structure": {"cell_A": [[0.0, 7.892, 0.0], [-11.392, -3.946, 0.0], [0.0, 0.0, 53.76]], "symbols": "I Sm S S Sm I I Sm S S Sm I I Sm S S Sm I I Sm S S Sm I I Sm S S Sm I I Sm S S Sm I I Sm S S Sm I I Sm S S Sm I I Sm S S Sm I I Sm S S Sm I Ti O O Pb O Ti O O Pb O Ti O O Pb O Ti O O Pb O Ti O O Pb O Ti O O Pb O Ti O O Pb O Ti O O Pb O Ti O O Pb O Ti O O Pb O Ti O O Pb O Ti O O Pb O Ti O O Pb O Ti O O Pb O Ti O O Pb O Ti O O Pb O Ti O O Pb O Ti O O Pb O Ti O O Pb O Ti O O Pb O Ti O O Pb O Ti O O Pb O Ti O O Pb O Ti O O Pb O Ti O O Pb O Ti O O Pb O Ti O O Pb O Ti O O Pb O Ti O O Pb O Ti O O Pb O", "substrate_atoms": 60, "positions_from_the_learned_potential_A": [[-6.84, 3.95, 7.12], [-9.11, 2.63, 9.06], [-6.83, 1.32, 9.78], [-9.11, 2.63, 11.79], [-6.84, 1.32, 12.55], [-9.11, 0.0, 14.55], [-9.11, 2.63, 17.87], [-6.84, 1.32, 19.87], [-9.11, 0.0, 20.63], [-6.84, 1.32, 22.67], [-6.83, 3.95, 23.33], [-9.11, 2.64, 25.33], [-2.28, 3.95, 7.12], [-4.56, 2.63, 9.06], [-2.28, 1.32, 9.78], [-4.56, 2.63, 11.79], [-2.28, 1.32, 12.55], [-4.56, 0.0, 14.55], [-4.56, 2.63, 17.87], [-2.28, 1.32, 19.87], [-4.56, 0.0, 20.63], [-2.28, 1.31, 22.67], [-2.28, 3.94, 23.33], [-4.56, 2.64, 25.35], [-4.56, 0.0, 7.12], [-6.84, -1.32, 9.06], [-4.56, 5.26, 9.78], [-6.84, -1.32, 11.79], [-4.56, 5.26, 12.55], [-6.84, 3.95, 14.55], [-6.84, -1.32, 17.87], [-4.56, 5.26, 19.87], [-6.84, 3.95, 20.63], [-4.56, 5.26, 22.67], [-4.56, 0.0, 23.33], [-6.84, -1.31, 25.31], [-9.11, 0.0, 7.12], [-0.0, 2.63, 9.06], [-9.11, -2.63, 9.78], [-0.0, 2.63, 11.79], [-9.11, -2.63, 12.55], [-11.39, -3.95, 14.55], [-0.0, 2.63, 17.87], [-9.11, -2.63, 19.87], [-11.39, -3.95, 20.63], [-9.12, -2.63, 22.67], [-9.12, 0.0, 23.33], [-0.0, 2.64, 25.33], [-0.0, 0.0, 7.12], [-2.28, 6.58, 9.06], [-11.39, 1.32, 9.78], [-2.28, 6.58, 11.79], [-0.0, 5.26, 12.55], [-2.28, 3.95, 14.55], [-2.28, 6.58, 17.87], [-0.0, 5.26, 19.87], [-2.28, 3.95, 20.63], [-0.0, 5.26, 22.67], [-11.39, 3.95, 23.33], [-2.3, 6.58, 25.3], [-1.1, 6.36, 46.42], [-10.59, 2.61, 46.64], [-1.1, 4.55, 46.5], [-10.59, 0.39, 44.69], [-1.1, 6.52, 44.57], [-1.1, 6.37, 42.53], [-10.59, 2.61, 42.57], [-1.1, 4.54, 42.54], [-10.59, 0.53, 40.58], [-1.1, 6.45, 40.58], [-1.1, 6.45, 38.59], [-10.59, 2.5, 38.59], [-1.1, 4.48, 38.59], [-10.59, 0.53, 36.6], [-1.1, 6.45, 36.6], [-1.1, 6.45, 34.6], [-10.59, 2.5, 34.6], [-1.1, 4.48, 34.6], [-10.55, 0.65, 32.64], [-1.12, 6.38, 32.61], [-1.07, 6.57, 30.55], [-10.58, 2.79, 30.51], [-0.73, 4.43, 30.47], [-10.35, 0.69, 28.63], [-1.34, 6.57, 28.7], [-1.1, 2.41, 46.42], [-10.59, -1.34, 46.64], [-1.1, 0.6, 46.5], [-10.59, -3.56, 44.69], [-1.1, 2.57, 44.57], [-1.1, 2.43, 42.53], [-10.59, -1.33, 42.57], [-1.1, 0.59, 42.54], [-10.59, -3.42, 40.58], [-1.1, 2.5, 40.58], [-1.1, 2.5, 38.59], [-10.59, -1.44, 38.59], [-1.1, 0.53, 38.59], [-10.59, -3.42, 36.6], [-1.1, 2.5, 36.6], [-1.1, 2.5, 34.6], [-10.59, -1.44, 34.6], [-1.1, 0.53, 34.6], [-10.55, -3.3, 32.64], [-1.11, 2.45, 32.61], [-1.03, 2.61, 30.56], [-10.58, -1.94, 30.66], [-1.51, 0.48, 30.66], [-10.45, -3.1, 28.61], [-0.97, 2.24, 28.71], [-4.9, -1.53, 46.42], [-3.0, 6.55, 46.64], [-4.9, 4.55, 46.5], [-3.0, 4.33, 44.69], [-4.9, -1.37, 44.57], [-4.9, -1.52, 42.53], [-3.0, 6.56, 42.57], [-4.9, 4.54, 42.54], [-3.0, 4.48, 40.58], [-4.9, -1.44, 40.58], [-4.9, -1.44, 38.59], [-3.0, 6.45, 38.59], [-4.9, 4.48, 38.59], [-3.0, 4.48, 36.6], [-4.9, -1.44, 36.6], [-4.9, -1.44, 34.6], [-3.0, 6.45, 34.6], [-4.9, 4.48, 34.6], [-2.95, 4.6, 32.64], [-4.91, -1.49, 32.6], [-4.83, -1.34, 30.55], [-2.99, 5.94, 30.66], [-5.3, 4.43, 30.66], [-2.86, 4.79, 28.6], [-4.76, 6.17, 28.7], [-4.9, 2.41, 46.42], [-3.0, 2.61, 46.64], [-4.9, 0.6, 46.5], [-3.0, 0.39, 44.69], [-4.9, 2.57, 44.57], [-4.9, 2.43, 42.53], [-3.0, 2.61, 42.57], [-4.9, 0.59, 42.54], [-3.0, 0.53, 40.58], [-4.9, 2.5, 40.58], [-4.9, 2.5, 38.59], [-3.0, 2.5, 38.59], [-4.9, 0.53, 38.59], [-3.0, 0.53, 36.6], [-4.9, 2.5, 36.6], [-4.9, 2.5, 34.6], [-3.0, 2.5, 34.6], [-4.9, 0.53, 34.6], [-2.95, 0.65, 32.64], [-4.91, 2.43, 32.61], [-4.86, 2.63, 30.57], [-2.99, 2.79, 30.5], [-4.53, 0.48, 30.46], [-2.75, 0.7, 28.62], [-5.15, 2.63, 28.71], [-8.7, -1.53, 46.42], [-6.8, -1.34, 46.64], [-8.69, 4.55, 46.5], [-6.79, 4.33, 44.69], [-8.7, -1.37, 44.57], [-8.7, -1.52, 42.53], [-6.8, -1.33, 42.57], [-8.7, 4.54, 42.54], [-6.8, 4.48, 40.58], [-8.7, -1.44, 40.58], [-8.7, -1.44, 38.59], [-6.8, -1.44, 38.59], [-8.7, 4.48, 38.59], [-6.8, 4.48, 36.6], [-8.7, -1.44, 36.6], [-8.7, -1.44, 34.6], [-6.8, -1.44, 34.6], [-8.7, 4.48, 34.6], [-6.75, 4.6, 32.64], [-8.7, -1.52, 32.61], [-8.66, -1.32, 30.55], [-6.78, -1.15, 30.49], [-8.33, 4.43, 30.47], [-6.55, 4.62, 28.62], [-8.94, -1.32, 28.69], [-8.7, 2.41, 46.42], [-6.8, 2.61, 46.64], [-8.69, 0.6, 46.5], [-6.79, 0.39, 44.69], [-8.7, 2.57, 44.57], [-8.7, 2.43, 42.53], [-6.8, 2.61, 42.57], [-8.7, 0.59, 42.54], [-6.8, 0.53, 40.58], [-8.7, 2.5, 40.58], [-8.7, 2.5, 38.59], [-6.8, 2.5, 38.59], [-8.7, 0.53, 38.59], [-6.8, 0.53, 36.6], [-8.7, 2.5, 36.6], [-8.7, 2.5, 34.6], [-6.8, 2.5, 34.6], [-8.7, 0.53, 34.6], [-6.75, 0.65, 32.64], [-8.71, 2.46, 32.61], [-8.63, 2.61, 30.56], [-6.79, 2.0, 30.67], [-9.1, 0.48, 30.66], [-6.66, 0.85, 28.61], [-8.55, 2.24, 28.71]], "relaxed_positions_A": [[-6.84, 3.95, 7.12], [-9.11, 2.63, 9.06], [-6.83, 1.32, 9.78], [-9.11, 2.63, 11.79], [-6.84, 1.32, 12.55], [-9.11, 0.0, 14.55], [-9.11, 2.63, 17.87], [-6.84, 1.32, 19.87], [-9.11, 0.0, 20.63], [-6.84, 1.32, 22.69], [-6.83, 3.94, 23.45], [-9.11, 2.64, 25.44], [-2.28, 3.95, 7.12], [-4.56, 2.63, 9.06], [-2.28, 1.32, 9.78], [-4.56, 2.63, 11.79], [-2.28, 1.32, 12.55], [-4.56, 0.0, 14.55], [-4.56, 2.63, 17.87], [-2.28, 1.32, 19.87], [-4.56, 0.0, 20.63], [-2.27, 1.31, 22.69], [-2.29, 3.94, 23.45], [-4.55, 2.64, 25.44], [-4.56, 0.0, 7.12], [-6.84, -1.32, 9.06], [-4.56, 5.26, 9.78], [-6.84, -1.32, 11.79], [-4.56, 5.26, 12.55], [-6.84, 3.95, 14.55], [-6.84, -1.32, 17.87], [-4.56, 5.26, 19.87], [-6.84, 3.95, 20.63], [-4.56, 5.26, 22.69], [-4.56, 0.0, 23.45], [-6.84, -1.31, 25.43], [-9.11, 0.0, 7.12], [-0.0, 2.63, 9.06], [-9.11, -2.63, 9.78], [0.0, 2.63, 11.79], [-9.11, -2.63, 12.55], [-11.39, -3.95, 14.55], [0.0, 2.63, 17.87], [-9.11, -2.63, 19.87], [-11.39, -3.95, 20.63], [-9.11, -2.63, 22.69], [-9.12, 0.0, 23.45], [-0.01, 2.63, 25.43], [-0.0, 0.0, 7.12], [-2.28, 6.58, 9.06], [-11.39, 1.32, 9.78], [-2.28, 6.58, 11.79], [0.0, 5.26, 12.55], [-2.28, 3.95, 14.55], [-2.28, 6.58, 17.87], [0.0, 5.26, 19.87], [-2.28, 3.95, 20.63], [-0.0, 5.26, 22.69], [-11.38, 3.94, 23.45], [-2.28, 6.58, 25.42], [-1.1, 6.37, 46.48], [-10.59, 2.61, 46.71], [-1.09, 4.56, 46.57], [-10.59, 0.39, 44.76], [-1.1, 6.53, 44.64], [-1.1, 6.38, 42.59], [-10.59, 2.62, 42.64], [-1.1, 4.54, 42.6], [-10.59, 0.54, 40.65], [-1.1, 6.45, 40.65], [-1.1, 6.45, 38.66], [-10.59, 2.51, 38.66], [-1.1, 4.48, 38.66], [-10.59, 0.54, 36.66], [-1.1, 6.45, 36.66], [-1.1, 6.45, 34.67], [-10.59, 2.51, 34.67], [-1.1, 4.48, 34.67], [-10.57, 0.63, 32.73], [-1.09, 6.38, 32.67], [-1.07, 6.56, 30.63], [-10.58, 2.83, 30.56], [-0.7, 4.43, 30.53], [-10.36, 0.68, 28.72], [-1.35, 6.57, 28.77], [-1.1, 2.42, 46.48], [-10.59, -1.33, 46.71], [-1.09, 0.61, 46.57], [-10.59, -3.55, 44.76], [-1.1, 2.58, 44.64], [-1.1, 2.43, 42.59], [-10.59, -1.33, 42.64], [-1.1, 0.6, 42.6], [-10.59, -3.41, 40.65], [-1.1, 2.51, 40.65], [-1.1, 2.51, 38.66], [-10.59, -1.44, 38.66], [-1.1, 0.54, 38.66], [-10.59, -3.41, 36.66], [-1.1, 2.51, 36.66], [-1.1, 2.51, 34.67], [-10.59, -1.44, 34.67], [-1.1, 0.54, 34.67], [-10.56, -3.33, 32.73], [-1.1, 2.49, 32.66], [-1.03, 2.6, 30.64], [-10.58, -1.95, 30.73], [-1.51, 0.49, 30.72], [-10.46, -3.12, 28.7], [-0.96, 2.23, 28.78], [-4.89, -1.53, 46.48], [-2.99, 6.56, 46.71], [-4.89, 4.56, 46.57], [-2.99, 4.34, 44.76], [-4.9, -1.37, 44.64], [-4.89, -1.51, 42.59], [-2.99, 6.56, 42.64], [-4.89, 4.54, 42.6], [-2.99, 4.48, 40.65], [-4.89, -1.44, 40.65], [-4.89, -1.44, 38.66], [-2.99, 6.45, 38.66], [-4.89, 4.48, 38.66], [-2.99, 4.48, 36.66], [-4.89, -1.44, 36.66], [-4.89, -1.44, 34.67], [-2.99, 6.45, 34.67], [-4.89, 4.48, 34.67], [-2.97, 4.57, 32.73], [-4.91, -1.46, 32.66], [-4.83, -1.35, 30.63], [-2.99, 5.94, 30.73], [-5.31, 4.43, 30.73], [-2.87, 4.77, 28.71], [-4.76, 6.17, 28.76], [-4.89, 2.42, 46.48], [-2.99, 2.61, 46.71], [-4.89, 0.61, 46.57], [-2.99, 0.39, 44.76], [-4.9, 2.58, 44.64], [-4.89, 2.43, 42.59], [-2.99, 2.62, 42.64], [-4.89, 0.6, 42.6], [-2.99, 0.54, 40.65], [-4.89, 2.51, 40.65], [-4.89, 2.51, 38.66], [-2.99, 2.51, 38.66], [-4.89, 0.54, 38.66], [-2.99, 0.54, 36.66], [-4.89, 2.51, 36.66], [-4.89, 2.51, 34.67], [-2.99, 2.51, 34.67], [-4.89, 0.54, 34.67], [-2.98, 0.62, 32.73], [-4.88, 2.44, 32.67], [-4.87, 2.62, 30.64], [-2.98, 2.83, 30.56], [-4.5, 0.48, 30.53], [-2.77, 0.68, 28.72], [-5.14, 2.62, 28.77], [-8.69, -1.53, 46.48], [-6.79, -1.33, 46.71], [-8.69, 4.56, 46.57], [-6.79, 4.34, 44.76], [-8.69, -1.37, 44.64], [-8.69, -1.51, 42.59], [-6.79, -1.33, 42.64], [-8.69, 4.54, 42.6], [-6.79, 4.48, 40.65], [-8.69, -1.44, 40.65], [-8.69, -1.44, 38.66], [-6.79, -1.44, 38.66], [-8.69, 4.48, 38.66], [-6.79, 4.48, 36.66], [-8.69, -1.44, 36.66], [-8.69, -1.44, 34.67], [-6.79, -1.44, 34.67], [-8.69, 4.48, 34.67], [-6.78, 4.58, 32.73], [-8.68, -1.51, 32.66], [-8.67, -1.33, 30.62], [-6.78, -1.12, 30.55], [-8.3, 4.43, 30.53], [-6.56, 4.61, 28.72], [-8.95, -1.32, 28.75], [-8.69, 2.42, 46.48], [-6.79, 2.61, 46.71], [-8.69, 0.61, 46.57], [-6.79, 0.39, 44.76], [-8.69, 2.58, 44.64], [-8.69, 2.43, 42.59], [-6.79, 2.62, 42.64], [-8.69, 0.6, 42.6], [-6.79, 0.54, 40.65], [-8.69, 2.51, 40.65], [-8.69, 2.51, 38.66], [-6.79, 2.51, 38.66], [-8.69, 0.54, 38.66], [-6.79, 0.54, 36.66], [-8.69, 2.51, 36.66], [-8.69, 2.51, 34.67], [-6.79, 2.51, 34.67], [-8.69, 0.54, 34.67], [-6.77, 0.61, 32.73], [-8.7, 2.49, 32.66], [-8.63, 2.6, 30.64], [-6.78, 2.0, 30.74], [-9.1, 0.48, 30.72], [-6.66, 0.82, 28.72], [-8.55, 2.23, 28.78]], "largest_force_eV_per_A": 0.044}, "run_times": ["structure search with the learned potential PET-MAD and D3 (210 atoms): 783 s on 16 vCPUs (AMD EPYC).", "r²SCAN+rVV10 potentials and edges of a bulk crystal in our DFT code, 2 runs (5 to 6 atoms): 7 to 8 s each on 16 vCPUs (AMD EPYC).", "HSE06 band edges of a bulk crystal in our DFT code (6 atoms): 45 s on 16 vCPUs (AMD EPYC).", "HSE06 band edges of a bulk crystal in our DFT code (5 atoms): 5 s on 16 vCPUs (AMD EPYC).", "r²SCAN+rVV10 relaxation of a slab in our DFT code, 5 runs (60 to 210 atoms): 63 to 842 s each on 16 vCPUs (AMD EPYC, Intel Xeon).", "r²SCAN+rVV10 single point of a slab in our DFT code, 5 runs (60 to 210 atoms): 29 to 455 s each on 16 vCPUs (AMD EPYC)."]}